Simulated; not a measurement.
{"formula": "SiTe2", "space_group": "P2_1/c", "property": "band gap", "method": {"name": "HSE06, without phonons or spin–orbit coupling, but for the values that name the coupling", "program": "dft", "known_error": "In our tests on 150 semiconductors to which it gave 1 to 4 eV, HSE06 missed the measured gap by 0.3 eV on average, and was up to about 1 eV too narrow in ionic ones."}, "notes": ["HSE06's band edges were sought on its k-mesh, at points where the ground state's bands lie at or near their edges, and where its own levels pointed to a narrower gap. So a place that symmetry doesn't fix is usually taken from those bands, and is only rough.", "The change that spin–orbit coupling makes to the gap is from HSE06 made self-consistent with it.", "In our tests on 16 gaps under 4 eV, HSE06 with the coupling was 0.2 eV narrower than measured on average, and it can be 1 eV narrower in an ionic crystal.", "Coordinates of k are in the reciprocal axes of the conventional cell."], "structure": {"cell": {"a": 6.697, "b": 9.222, "c": 6.615, "beta": 98.33}, "sites": [["Si", "4e", 0.1218, 0.1346, 0.1179], ["Te", "4e", 0.2521, 0.6063, 0.5048], ["Te", "4e", 0.2538, 0.132, 0.4941]], "relaxed_in": "r²SCAN+rVV10", "starting_structure": "a guess, made by putting other elements into another crystal's structure, and relaxing or resizing it with learned potentials"}, "values": {"band_gap_eV": 1.35, "gap_type": "indirect", "valence_top_at": "Γ", "conduction_bottom_at": "near k = (0.43, 0.01, −0.34)", "least_direct_gap_eV": 1.83, "least_direct_gap_at": "near k = (0.47, 0.17, −0.36)", "band_gap_with_spin_orbit_eV": 1.15, "least_direct_gap_with_spin_orbit_eV": 1.8}, "ground_state": {"method": "r²SCAN+rVV10", "program": "dft", "energy_above_hull_meV_per_atom": 7, "band_gap_eV": 0.96, "band_gap_with_spin_orbit_eV": 0.79, "magnetic_order": "none"}, "notes_on_the_results": {"notes": ["The remaining notes are on the crystal's structure and ground state.", "The crystal lies 7 meV per atom above another structure of this formula, one built by analogy with a form of SiS₂, in space group P2_1/c too, whose strongest bonds, judged by their lengths, form a three-dimensional network."]}, "run_times": {"this_property": ["HSE06 single point with band energies (12 atoms, 45 k-points, bands at 9 k-points): 27 s on 32 vCPUs (AMD EPYC).", "HSE06 single point with band energies (12 atoms, 8 k-points, bands at 2 k-points): 15 s on 16 vCPUs (AMD EPYC).", "HSE06+SOC single point with band energies (12 atoms, 8 k-points, bands at 2 k-points): 2.9 min on 16 vCPUs (AMD EPYC).", "Together these used 65 vCPU-minutes."]}}